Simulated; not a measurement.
{"formula": "MgMnAl9", "space_group": "P6_3/mmc", "property": "Bader charges", "method": {"name": "r²SCAN, with Bader's analysis of the density", "program": "our DFT code", "known_error": "In our tests on over 100 crystals, our DFT code's and VASP's mean charges of an element differed by 0.01 e in the median, and by about 0.3 e at most, in perchlorates, where our DFT code's match a calculation with all the electrons."}, "notes": ["Sites are numbered by element in the order of the structure's list, and are given only where an element's atoms differ by 0.05 e or more.", "A Bader charge is not an oxidation state: in a salt it's usually smaller, and in an alloy it also counts how the atoms share the space.", "Our own script averages the atoms' charges, and gives any maximum of the density on a bond between two like atoms of a non-metal or metalloid to those atoms.", "Electrons between the atoms, as in an electride, count as an atom's unless the density has a maximum there.", "The remaining notes are on the crystal's structure and ground state.", "r²SCAN can give a metal moments that are too large, or that the real one lacks, and can choose the wrong order."], "caution": "The crystal's structure or ground state is in some doubt; see the notes after the results.", "values": {"mean_charges_e": {"Mg": 1.39, "Mn": -4.18, "Al": 0.31}, "charges_of_unlike_sites_e": {"Al1": 0.51, "Al2": 0.21}, "mean_basin_volumes_Å3": {"Mg": 10.0, "Mn": 30.6, "Al": 16.9}}, "structure": {"cell": {"a": 7.442, "c": 8.04}, "sites": [["Mg", "2b", 0, 0, 0.25], ["Mn", "2c", "1/3", "2/3", 0.25], ["Al", "6h", 0.5303, 0.0606, 0.25], ["Al", "12k", 0.2045, 0.409, 0.0273]], "relaxed_in": "r²SCAN", "starting_structure": "a guess, made by putting other elements into a known structure and scaling its cell"}, "ground_state": {"method": "r²SCAN", "program": "our DFT code", "energy_above_hull_meV_per_atom": 149, "magnetic_order": "ferromagnetic", "kind_of_order_is_decided_in_this_method": false}, "notes_on_the_results": {"notes": ["The remaining notes are on the crystal's structure and ground state.", "The magnetic order is undecided, since an order that lay near or below parallel spins in rougher runs has no final run on this structure.", "A distortion to a lower symmetry shifts atoms by up to 0.05 Å, which is averaged out in the structure that is given."]}, "run_times": {"this_property": ["Our DFT code, r²SCAN single point with Bader charges (44 atoms, 144 k-points, spin-polarised): 1.7 min on 16 vCPUs (AMD EPYC)."]}}